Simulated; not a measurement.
{"step": "NH3* → NH2* + H*", "face": "η₂-CuAl(001)", "method": "r²SCAN+rVV10 single points in two plane-wave PAW programs, our DFT code and VASP 6.6.1 (at 600 eV, mostly on its GW or hard potentials, with real-space projectors and from a rough start in RPBE), on a saddle and the minima on its two sides, as rev-vdW-DF2 made them from a learned potential's path. They share the slab of 115 atoms, the k-mesh and the smearing. Both values are without spin, so that they can be compared. rev-vdW-DF2 found no moment at the saddle, though r²SCAN may have a lower, magnetic state. The minima needn't be the lowest states of the reactants and products, and a star marks what is adsorbed. This tests the programs, and says nothing of the functional's own error.", "bonded": {"before": "N to 1 Al", "top": "N to 1 Al; H to 1 Al", "after": "N to 1 Al; H to 1 Al"}, "top_above_the_minimum_before_it_eV": {"our DFT code": 1.195, "VASP": 1.187, "difference": "0.008 eV, 0.7% of their mean size"}, "top_above_the_minimum_after_it_eV": {"our DFT code": 0.757, "VASP": 0.75, "difference": "0.007 eV, 0.9% of their mean size"}, "run_times": ["r²SCAN+rVV10 single point on a slab in our DFT code, with a search for lower electronic states, 3 runs (119 atoms): 330 to 609 s each on 16 vCPUs (Intel Xeon)."]}